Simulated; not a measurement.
{"material": "P4mm PbTiO₃(100) on Fm-3m Rb₂Te(110)", "family": "junctions of semiconductors and insulators", "design": {"substrate": "Rb2Te", "film": "PbTiO3", "fit": 1}, "method": "One abrupt interface between two stoichiometric slabs in vacuum, at 0 K, with the film strained to the substrate. Indices are on the axes of each space group's standard setting. Each crystal was relaxed beforehand in r²SCAN+rVV10 in VASP. The learned potential PET-MAD ranked its faces and endings, and with D3 chose the arrangement, and but for magnetic metals and some other magnets set the film's thinning and inner displacements and each slab's far face, which DFT holds as they are. r²SCAN+rVV10 in our DFT code (PAW, 480 eV, dipole correction) relaxed up to 6 Å on each side of the interface, and the same atoms of each slab alone, for up to three pairs of endings. The values are those of the pair with the highest work of separation less the cost of its two cuts, which is the potential's less what the bare slabs gain in DFT. Band edges are those of the unstrained bulk crystals in HSE06, plus any spin–orbit shift from r²SCAN in VASP, lined up by the atoms' potentials in each slab's middle, and followed to the interface along any field there.", "check_against_measurements": {"summary": "The valence offsets were compared with published measurements on 103 pairs, whatever face was measured, and the conduction offsets on 40, many of them derived from measured gaps. They were 0.91 and 0.93 eV off (root mean square). Half of the valence offsets were within 0.38 eV, but 19 missed by over 1 eV, and the worst by 3.9 eV. Sorted afterwards, those with a face that is said to be made neutral by a partly filled plane, or with a warning of a field, did no better than predicting no change, and those with a gap of over 6 eV were about 1.2 eV off. The work and the dipole are unchecked. About a fifth of the library was added after this comparison: most of its magnets, ordered alloys and semimetals, every crystal of over 24 atoms, and those with Pr, Nd or a noble gas.", "properties": {"valence offset": {"bar": "missed, with a mean error in a change of 0.92 eV, against a bar of 0.35 and 1.76 for predicting no change", "least_change_taken_as_resolved": "0.95 eV"}, "conduction offset": {"bar": "missed, with a mean error in a change of 0.70 eV, against a bar of 0.35 and 1.42 for predicting no change", "least_change_taken_as_resolved": "0.95 eV"}}}, "known_limit": "Our DFT code often warns that a k-mesh, which is shifted off Γ, lacks the crystal's symmetry. For 107 bulk crystals with that warning, the HSE06 gaps were within 0.1 eV of VASP's. Its effect on the slabs is untested.", "warnings": ["Nothing tests how far the two crystals would react in time, or whether this interface could be grown. Other faces, endings or oxygen contents can give very different values."], "caution": "Some of these results are doubtful; see the notes after them.", "substrate": {"formula": "Rb2Te", "space_group": "Fm-3m", "lattice_lengths_A": [8.488, 8.488, 8.488], "face": "(110)", "cells_in_the_ending": 1, "outer_planes_before_relaxing": "Rb₂Te, Rb₂Te at 3.0 Å", "on_the_relaxed_bare_face": "each element's outermost atom lies at a depth of 0.0 Å for Rb and 0.1 Å for Te", "hse06_gap_eV": 2.52, "r2scan_rvv10_gap_without_spin_orbit_coupling_eV": 2.21, "spin_orbit_coupling_included": true, "bare_ionisation_energy_eV": 4.2, "bare_electron_affinity_eV": 1.68}, "film": {"formula": "PbTiO3", "space_group": "P4mm", "lattice_lengths_A": [3.895, 3.895, 4.133], "face": "(100)", "cells_in_the_ending": 1, "outer_planes_before_relaxing": "TiO₂, PbO at 1.9 Å", "on_the_relaxed_bare_face": "each element's outermost atom lies at a depth of 0.0 Å for O, 0.7 Å for Ti and 1.4 Å for Pb", "note": "The lattice lengths are the unstrained crystal's, and the bare levels the strained film's.", "hse06_gap_eV": 2.86, "r2scan_rvv10_gap_without_spin_orbit_coupling_eV": 2.0, "spin_orbit_coupling_included": true, "bare_ionisation_energy_eV": 7.36, "bare_electron_affinity_eV": 4.5}, "fit": "6 cells of PbTiO₃(100) on 2 of Rb₂Te(110), with [001] along [001], in 101.9 Å² and 186 atoms; the film is strained by +2.7% and +2.7% in the plane and −1.8% along its normal", "values": {"valence_offset_eV": -1.26, "conduction_offset_eV": -0.92, "work_of_separation_J_per_m2": 0.72, "shortest_distance_across_A": 2.69, "interface_dipole_eV": 1.9, "alignment": "staggered (type II), with the lower conduction edge in PbTiO₃ and the higher valence edge in Rb₂Te"}, "standard_errors": {}, "definitions": {"valence_offset_eV": "The film's valence edge less the substrate's.", "conduction_offset_eV": "The film's conduction edge less the substrate's.", "work_of_separation_J_per_m2": "The energy to part the interface into two relaxed slabs, with the film still strained.", "shortest_distance_across_A": "The shortest distance between an atom of the substrate and one of the film.", "interface_dipole_eV": "How far joining raises the film's levels against the substrate's, from where a common vacuum level puts them."}, "search": ["the learned potential PET-MAD, with D3's dispersion, relaxed 32 placings of 2 pairs of endings, and has a work of separation of 0.76 J/m² for this one", "Rb₂Te ends, before relaxing and in one cell of its face, in Rb₂Te, Rb₂Te at 3.0 Å", "PbTiO₃ ends, before relaxing and in one cell of its face, in TiO₂, PbO at 1.9 Å"], "other_endings": ["in the same DFT with PbTiO₃ ending in PbO, TiO₂ at 1.9 Å, which ranks 0.31 J/m² behind: valence offset −0.56 eV, conduction offset −0.22 eV, dipole +0.43 eV and work of separation 0.42 J/m², with a bare ionisation energy of 5.19 eV for PbTiO₃ and O–Rb nearest across (its joined cell's furthest atom, of Pb, moved 0.71 Å)"], "bonding": "shortest distance across 2.69 Å (Ti–Te, the film's atom first); contacts within 1.17 times their covalent radii and 0.7 Å of both atoms' shortest: Ti–Te 2.9 per nm² at 2.69–3.04 Å, O–Rb 11.8 per nm² at 2.72–3.14 Å, Ti–Rb 1.0 per nm² at 3.56 Å", "structure": {"cell_A": [[0.0, 8.488, 0.0], [-12.005, 0.0, 0.0], [0.0, 0.0, 48.0]], "symbols": "Rb Rb Te Rb Rb Te Rb Rb Te Rb Rb Te Rb Rb Te Rb Rb Te Rb Rb Te Rb Rb Te Rb Rb Te Rb Rb Te Rb Rb Te Rb Rb Te Pb O Ti O O Pb O Ti O O Pb O Ti O O Pb O Ti O O Pb O Ti O O Pb O Ti O O Pb O Ti O O Pb O Ti O O Pb O Ti O O Pb O Ti O O Pb O Ti O O Pb O Ti O O Pb O Ti O O Pb O Ti O O Pb O Ti O O Pb O Ti O O Pb O Ti O O Pb O Ti O O Pb O Ti O O Pb O Ti O O Pb O Ti O O Pb O Ti O O Pb O Ti O O Pb O Ti O O Pb O Ti O O Pb O Ti O O Pb O Ti O O Pb O Ti O O Pb O Ti O O Pb O Ti O O", "substrate_atoms": 36, "positions_from_the_learned_potential_A": [[-6.01, 6.22, 6.59], [-6.01, 2.26, 6.59], [-3.01, 4.24, 6.72], [-3.0, 2.11, 9.61], [-3.0, 6.38, 9.61], [-6.01, 8.49, 9.48], [-6.0, 6.37, 12.56], [-6.0, 2.12, 12.56], [-3.0, 4.24, 12.56], [-3.0, 2.12, 15.56], [-3.0, 6.37, 15.56], [-6.0, 0.0, 15.56], [-6.0, 6.11, 18.28], [-6.0, 2.22, 18.36], [-2.94, 4.23, 18.53], [-3.88, 2.49, 21.92], [-2.86, 6.56, 21.41], [-6.13, 8.31, 20.91], [-0.01, 6.22, 6.59], [-0.0, 2.26, 6.59], [-9.01, 4.24, 6.72], [-9.01, 2.11, 9.61], [-9.01, 6.38, 9.61], [-0.01, 8.49, 9.48], [0.0, 6.37, 12.56], [-12.0, 2.12, 12.56], [-9.0, 4.24, 12.56], [-9.0, 2.12, 15.56], [-9.0, 6.37, 15.56], [0.0, 0.0, 15.56], [-11.96, 6.4, 18.63], [-12.0, 2.15, 18.73], [-9.06, 4.24, 18.53], [-8.47, 2.33, 21.85], [-9.06, 6.33, 21.6], [-11.67, 0.34, 21.83], [-0.06, 5.98, 41.39], [-2.08, 0.41, 41.41], [-2.07, 8.46, 39.6], [-2.09, 6.7, 39.58], [-0.08, 0.36, 39.56], [-0.07, 6.14, 37.6], [-2.08, 0.39, 37.63], [-2.08, 8.48, 35.73], [-2.08, 6.71, 35.73], [-0.08, 0.33, 35.73], [-0.08, 6.17, 33.82], [-2.08, 0.37, 33.82], [-2.08, 8.48, 31.91], [-2.08, 6.71, 31.91], [-0.08, 0.33, 31.91], [-0.08, 6.17, 29.99], [-2.08, 0.37, 29.99], [-2.18, 0.0, 28.03], [-2.05, 6.75, 28.01], [-0.03, 0.36, 28.0], [-11.99, 6.28, 26.23], [-2.26, 0.44, 26.13], [-1.51, 0.37, 24.31], [-2.2, 7.3, 23.91], [-11.88, 0.2, 25.01], [-0.06, 1.74, 41.39], [-2.08, 4.65, 41.41], [-2.07, 4.22, 39.6], [-2.09, 2.45, 39.58], [-0.08, 4.6, 39.56], [-0.07, 1.9, 37.6], [-2.08, 4.63, 37.63], [-2.08, 4.23, 35.73], [-2.08, 2.46, 35.73], [-0.08, 4.57, 35.73], [-0.08, 1.93, 33.82], [-2.08, 4.62, 33.82], [-2.08, 4.23, 31.91], [-2.08, 2.46, 31.91], [-0.08, 4.57, 31.91], [-0.08, 1.93, 29.99], [-2.08, 4.62, 29.99], [-2.15, 4.25, 28.06], [-2.05, 2.5, 28.1], [-0.04, 4.61, 28.1], [-11.96, 2.07, 26.46], [-1.96, 4.52, 26.09], [-1.71, 3.97, 24.33], [-2.02, 2.18, 24.03], [-11.96, 4.49, 23.95], [-4.06, 5.98, 41.39], [-6.08, 0.41, 41.41], [-6.07, 8.46, 39.6], [-6.09, 6.7, 39.58], [-4.08, 0.36, 39.56], [-4.07, 6.14, 37.6], [-6.08, 0.39, 37.63], [-6.08, 8.48, 35.73], [-6.08, 6.71, 35.73], [-4.08, 0.33, 35.73], [-4.08, 6.17, 33.82], [-6.08, 0.37, 33.82], [-6.08, 8.48, 31.91], [-6.08, 6.71, 31.91], [-4.08, 0.33, 31.91], [-4.08, 6.17, 29.99], [-6.08, 0.37, 29.99], [-6.04, 8.4, 28.1], [-6.15, 6.63, 28.09], [-4.1, 0.3, 28.1], [-3.78, 6.34, 25.16], [-6.2, 0.33, 26.28], [-6.31, 8.15, 23.58], [-6.1, 6.33, 23.84], [-4.75, 0.35, 24.03], [-4.06, 1.74, 41.39], [-6.08, 4.65, 41.41], [-6.07, 4.22, 39.6], [-6.09, 2.45, 39.58], [-4.08, 4.6, 39.56], [-4.07, 1.9, 37.6], [-6.08, 4.63, 37.63], [-6.08, 4.23, 35.73], [-6.08, 2.46, 35.73], [-4.08, 4.57, 35.73], [-4.08, 1.93, 33.82], [-6.08, 4.62, 33.82], [-6.08, 4.23, 31.91], [-6.08, 2.46, 31.91], [-4.08, 4.57, 31.91], [-4.08, 1.93, 29.99], [-6.08, 4.62, 29.99], [-5.99, 4.29, 28.03], [-6.11, 2.54, 28.08], [-4.07, 4.53, 28.05], [-4.32, 1.72, 25.83], [-6.34, 4.51, 26.07], [-6.7, 4.56, 24.24], [-6.0, 3.22, 23.48], [-3.07, 4.76, 23.55], [-8.06, 5.98, 41.39], [-10.08, 0.41, 41.41], [-10.07, 8.46, 39.6], [-10.09, 6.7, 39.58], [-8.08, 0.36, 39.56], [-8.07, 6.14, 37.6], [-10.09, 0.39, 37.63], [-10.08, 8.48, 35.73], [-10.08, 6.71, 35.73], [-8.08, 0.33, 35.73], [-8.08, 6.17, 33.82], [-10.08, 0.37, 33.82], [-10.08, 8.48, 31.91], [-10.08, 6.71, 31.91], [-8.08, 0.33, 31.91], [-8.08, 6.17, 29.99], [-10.08, 0.37, 29.99], [-10.03, 0.03, 28.11], [-10.08, 6.72, 28.01], [-8.06, 0.32, 28.21], [-8.15, 6.37, 26.42], [-9.71, 0.36, 26.23], [-10.02, 0.02, 24.35], [-10.04, 6.79, 24.37], [-8.07, 0.27, 23.94], [-8.06, 1.74, 41.39], [-10.08, 4.65, 41.41], [-10.07, 4.22, 39.6], [-10.09, 2.45, 39.58], [-8.08, 4.6, 39.56], [-8.07, 1.9, 37.6], [-10.09, 4.63, 37.63], [-10.08, 4.23, 35.73], [-10.08, 2.46, 35.73], [-8.08, 4.57, 35.73], [-8.08, 1.93, 33.82], [-10.08, 4.62, 33.82], [-10.08, 4.23, 31.91], [-10.08, 2.46, 31.91], [-8.08, 4.57, 31.91], [-8.08, 1.93, 29.99], [-10.08, 4.62, 29.99], [-10.07, 4.23, 28.15], [-10.07, 2.45, 28.08], [-8.16, 4.65, 28.1], [-7.92, 1.85, 26.18], [-10.1, 4.58, 26.2], [-10.18, 4.09, 24.43], [-10.1, 2.34, 24.38], [-8.5, 4.53, 23.72]], "relaxed_positions_A": [[-6.01, 6.22, 6.59], [-6.01, 2.26, 6.59], [-3.01, 4.24, 6.72], [-3.0, 2.11, 9.61], [-3.0, 6.38, 9.61], [-6.01, 8.49, 9.48], [-6.0, 6.37, 12.56], [-6.0, 2.12, 12.56], [-3.0, 4.24, 12.56], [-3.0, 2.12, 15.56], [-3.0, 6.37, 15.56], [-6.0, 0.0, 15.56], [-6.01, 6.13, 18.28], [-6.01, 2.2, 18.37], [-2.96, 4.24, 18.56], [-3.87, 2.48, 21.92], [-2.87, 6.57, 21.43], [-6.15, 8.3, 20.95], [-0.01, 6.22, 6.59], [-0.0, 2.26, 6.59], [-9.01, 4.24, 6.72], [-9.01, 2.11, 9.61], [-9.01, 6.38, 9.61], [-0.01, 8.49, 9.48], [0.0, 6.37, 12.56], [-12.0, 2.12, 12.56], [-9.0, 4.24, 12.56], [-9.0, 2.12, 15.56], [-9.0, 6.37, 15.56], [0.0, 0.0, 15.56], [-11.96, 6.42, 18.63], [-12.0, 2.16, 18.73], [-9.04, 4.23, 18.57], [-8.48, 2.33, 21.84], [-9.08, 6.34, 21.62], [-11.7, 0.33, 21.84], [-0.06, 5.99, 41.38], [-2.09, 0.41, 41.4], [-2.08, 8.47, 39.59], [-2.09, 6.7, 39.58], [-0.09, 0.36, 39.56], [-0.07, 6.15, 37.6], [-2.09, 0.39, 37.62], [-2.08, 8.48, 35.73], [-2.08, 6.71, 35.73], [-0.08, 0.33, 35.73], [-0.08, 6.18, 33.81], [-2.08, 0.38, 33.81], [-2.08, 8.48, 31.9], [-2.08, 6.71, 31.9], [-0.08, 0.33, 31.9], [-0.08, 6.18, 29.99], [-2.08, 0.38, 29.99], [-2.17, -0.0, 28.02], [-2.04, 6.74, 28.01], [-0.04, 0.36, 28.0], [-11.98, 6.29, 26.19], [-2.25, 0.43, 26.13], [-1.48, 0.36, 24.3], [-2.17, 7.28, 23.95], [-11.87, 0.19, 25.05], [-0.06, 1.75, 41.38], [-2.09, 4.66, 41.4], [-2.08, 4.22, 39.59], [-2.09, 2.46, 39.58], [-0.09, 4.61, 39.56], [-0.07, 1.9, 37.6], [-2.09, 4.64, 37.62], [-2.08, 4.24, 35.73], [-2.08, 2.47, 35.73], [-0.08, 4.58, 35.73], [-0.08, 1.93, 33.81], [-2.08, 4.62, 33.81], [-2.08, 4.24, 31.9], [-2.08, 2.47, 31.9], [-0.08, 4.58, 31.9], [-0.08, 1.93, 29.99], [-2.08, 4.62, 29.99], [-2.15, 4.27, 28.06], [-2.04, 2.52, 28.09], [-0.05, 4.6, 28.09], [-11.99, 2.1, 26.47], [-1.98, 4.53, 26.07], [-1.72, 3.97, 24.33], [-2.04, 2.18, 24.06], [-11.96, 4.5, 23.94], [-4.06, 5.99, 41.38], [-6.09, 0.41, 41.4], [-6.08, 8.47, 39.59], [-6.09, 6.7, 39.58], [-4.09, 0.36, 39.56], [-4.08, 6.15, 37.6], [-6.09, 0.39, 37.62], [-6.09, 8.48, 35.73], [-6.09, 6.71, 35.73], [-4.08, 0.33, 35.73], [-4.08, 6.18, 33.81], [-6.09, 0.38, 33.81], [-6.09, 8.48, 31.9], [-6.09, 6.71, 31.9], [-4.08, 0.33, 31.9], [-4.08, 6.18, 29.99], [-6.09, 0.38, 29.99], [-6.05, 8.4, 28.08], [-6.16, 6.63, 28.08], [-4.1, 0.3, 28.09], [-3.77, 6.33, 25.2], [-6.22, 0.29, 26.25], [-6.3, 8.15, 23.63], [-6.08, 6.34, 23.87], [-4.73, 0.34, 24.05], [-4.06, 1.75, 41.38], [-6.09, 4.66, 41.4], [-6.08, 4.22, 39.59], [-6.09, 2.46, 39.58], [-4.09, 4.61, 39.56], [-4.08, 1.9, 37.6], [-6.09, 4.64, 37.62], [-6.09, 4.24, 35.73], [-6.09, 2.47, 35.73], [-4.08, 4.58, 35.73], [-4.08, 1.93, 33.81], [-6.09, 4.62, 33.81], [-6.09, 4.24, 31.9], [-6.09, 2.47, 31.9], [-4.08, 4.58, 31.9], [-4.08, 1.93, 29.99], [-6.09, 4.62, 29.99], [-6.0, 4.29, 28.02], [-6.12, 2.54, 28.07], [-4.08, 4.53, 28.06], [-4.29, 1.72, 25.85], [-6.34, 4.5, 26.07], [-6.69, 4.56, 24.25], [-5.98, 3.24, 23.48], [-3.07, 4.76, 23.54], [-8.07, 5.99, 41.38], [-10.09, 0.41, 41.4], [-10.08, 8.47, 39.59], [-10.1, 6.7, 39.58], [-8.09, 0.36, 39.56], [-8.08, 6.15, 37.6], [-10.09, 0.39, 37.62], [-10.09, 8.48, 35.73], [-10.09, 6.71, 35.73], [-8.09, 0.33, 35.73], [-8.09, 6.18, 33.81], [-10.09, 0.38, 33.81], [-10.09, 8.48, 31.9], [-10.09, 6.71, 31.9], [-8.09, 0.33, 31.9], [-8.09, 6.18, 29.99], [-10.09, 0.38, 29.99], [-10.03, 0.03, 28.1], [-10.09, 6.73, 27.99], [-8.07, 0.31, 28.21], [-8.15, 6.38, 26.4], [-9.71, 0.36, 26.24], [-10.02, 0.03, 24.35], [-10.05, 6.8, 24.4], [-8.07, 0.28, 23.96], [-8.07, 1.75, 41.38], [-10.09, 4.66, 41.4], [-10.08, 4.22, 39.59], [-10.1, 2.46, 39.58], [-8.09, 4.61, 39.56], [-8.08, 1.9, 37.6], [-10.09, 4.64, 37.62], [-10.09, 4.24, 35.73], [-10.09, 2.47, 35.73], [-8.09, 4.58, 35.73], [-8.09, 1.93, 33.81], [-10.09, 4.62, 33.81], [-10.09, 4.24, 31.9], [-10.09, 2.47, 31.9], [-8.09, 4.58, 31.9], [-8.09, 1.93, 29.99], [-10.09, 4.62, 29.99], [-10.07, 4.24, 28.13], [-10.08, 2.45, 28.08], [-8.16, 4.65, 28.1], [-7.92, 1.86, 26.17], [-10.1, 4.58, 26.18], [-10.19, 4.09, 24.42], [-10.1, 2.34, 24.39], [-8.49, 4.53, 23.73]], "largest_force_eV_per_A": 0.047}, "notes_on_the_results": {"warnings": ["The joined cell has rearranged, moving an atom of O in PbTiO₃ by 1.3 Å, and another search could end elsewhere.", "Alone, the slab of PbTiO₃ has rearranged, moving an atom of O by 1.4 Å, much as in the joined cell. Its bare levels are that slab's, and the work is measured against it."]}, "run_times": ["structure search with the learned potential PET-MAD and D3 (186 atoms): 554 s on 16 vCPUs (AMD EPYC).", "r²SCAN+rVV10 potentials and edges of a bulk crystal in our DFT code, 2 runs (3 to 5 atoms): 4 s each on 16 vCPUs (AMD EPYC).", "HSE06 band edges of a bulk crystal in our DFT code, 2 runs (3 to 5 atoms): 5 to 10 s each on 16 vCPUs (AMD EPYC).", "r²SCAN+rVV10 relaxation of a slab in our DFT code, 5 runs (36 to 186 atoms): 17 to 789 s each on 16 vCPUs (AMD EPYC, Intel Xeon).", "r²SCAN+rVV10 single point of a slab in our DFT code, 5 runs (36 to 186 atoms): 14 to 456 s each on 16 vCPUs (AMD EPYC, Intel Xeon)."]}